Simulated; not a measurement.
{"film": "amorphous InGaZnO₄", "defect": "one F in place of an O", "series": "F atoms in place of O in amorphous InGaZnO₄, from site to site", "method": "Plane-wave PAW DFT in our DFT code, at the one k-point (¼, ¼, ¼) and at the film's own fixed lattice. r²SCAN found the structures, with the middle of a smooth cutoff at 330 eV in the searches and then at 540 eV. HSE06, DD-PBE0 and HISS are single points at those structures, at 510 eV. DD-PBE0 has 1/ε∞ = 0.276 of exact exchange, by the film's calculated ε∞, and HISS is a double range-separated hybrid. An even number of electrons was relaxed without spin, and then tested for a lower magnetic state in r²SCAN, but not in the hybrids. \"HSE06, relaxed\" is no single point, but has each structure converged again in HSE06. At each charge DFT relaxed starting structures about the site. Where a first round of those gave a form of the wanted sort, with an even number of electrons, a learned potential proposed more. The lowest form of that sort was taken, which needn't be the lowest in the cell. Where hops were searched, it then settled, step by step, into any lower minimum that it reaches with its charge kept, either over less than 0.2 eV or, if that minimum is no hop away, by a way no higher than its lowest hop. The film wasn't annealed about it. At +1 it's the ion F⁻ at the chosen O's site, or within 2.5 Å of it. At −1, r²SCAN searched for a form that traps two further electrons on metals, of which one lies within 4.2 Å of that site or of the ion. Where there is none, or the level (+1/−1) lies over the conduction edge, it's a shallow donor as far as this search shows, and any such trap is at most metastable. Its starts had the ion at or beside its site, so that form and level are for an ion that has had no time to diffuse away. Parting into a neutral vacancy and a distant ion is often lower, and is estimated apart, where both were calculated. That adds the vacancy's formation energy to that of the added ion that is its cell's lowest in r²SCAN, with no interaction or barrier. Charge 0 wasn't searched, since all three traps of one electron that we tested gave it to the band in a larger cell. A hop moves the defect by over 1.5 Å, or changes which anions are bonded to each other. It keeps its charge all the way, and in r²SCAN has a barrier back of at least 0.15 eV. Ways on which the charge leaves for a band weren't aimed at, and don't count. A move of under 2.5 Å counts only if the ion both loses a metal and gains one. Changing places with an O was hardly searched. A hop may only cross the void that it's in, and leaving that can take several times as much, so the lowest doesn't show how mobile it is. Its hops were aimed at places between the film's atoms. Most leave its own site vacant, though an O may move in. Those by way of a second vacancy, which may be far lower, weren't searched. A hop's barrier is r²SCAN's highest saddle over the start, with no zero-point energy or correction for images. Where it has several, those within 0.1 eV of that one were tested too, and some lower ones, as where its prefactor is large. Its rate adds the waiting time over any of them that lengthens the wait by a quarter or more in some method. An untested one may still be the slowest. A rate is along that one way, and counts no time in any minimum but the start. A hop's end may fall further. A single hop may be undone, so these aren't the activation energies of diffusion. Climbing-image nudged elastic bands (NEBs) ran towards the likeliest neighbouring minima. A saddle was sought at each hump, and any that converged was relaxed down both sides, until saddles, or NEBs with no hump, joined the two ends, or a few rounds had run. The lowest hops found are given, with each sort of end in turn. Rates are from harmonic transition-state theory with quantum modes and no thermal expansion, times Skodje and Truhlar's tunnelling factor for a parabolic barrier. A prefactor is one saddle's rate divided by exp(−barrier/kT), so it includes the zero-point energy, which the barrier leaves out. Every method's rate has r²SCAN's prefactor, in which any other mode within 15 cm⁻¹ of zero counts as 15. The modes are the whole cell's, at the lower cutoff. Structures and charges are r²SCAN's. A way that was still unjoined after a few rounds of NEBs was dropped, unless those put it under every joined hop, in which case more were run. In, Ga and Zn count as bonded to O, F or N within 2.65, 2.35 and 2.5 Å, and to Cl within 0.35 more. Two anions are bonded within 2.1 Å, or 2.3 with Cl. A metal's count of O leaves out an added O₂. Its bond to O is broken or made if it passes that length by 0.15 Å on both sides.", "film's_making": "The film is modelled by 8 cubic, periodic and stoichiometric cells of 168 atoms, with no surface and no hydrogen of their own. A learned potential cooled each from a melt, at 10 K/ps from 1,900 to 700 K, at no pressure. r²SCAN relaxed the cells to zero pressure, though a cube keeps a shear stress of about 1 GPa, and aged them: it put a vacancy (neutral, and +2) or a proton at each O, or a hydride beside each metal atom, relaxed, undid that and relaxed again, and kept any form that was over 0.04 eV lower with no O–O or metal–metal bond. A wider search can still find lower ones. A sputtered or ALD film isn't made so, and its structure may differ.", "known_errors": "At 14 sites of seven such defects in two compositions, r²SCAN's search was repeated with about twice the starts and paths. Two, of F and Cl in an O's place, found lower starts and hadn't ended. Of the others' 14 lowest barriers, eight stayed within 0.05 eV, and six fell, by 3 to 23%, so a lower hop is often missed. Converged again in cells four times as large, in r²SCAN at the lower cutoff, 13 barriers moved by 0.06 eV (root mean square; 4% of their mean), and one of them by about 20%. Another, which moves 26 atoms, didn't converge there. At the same structures, 94 r²SCAN barriers, none of them O₂'s, differed in VASP by 0.05 eV (root mean square; 4% of their mean), and the oxide ion's by 9%. Against the RPA at the same structures, 131 barriers of F, Cl, N₂ and the oxide ion differed by 8% in r²SCAN, 4% in HSE06, 5% in DD-PBE0 and 14% in HISS (root mean squares, over their mean of 1.3 eV). These defects' prefactors weren't tested, and nor was the harmonic approximation.", "lab_check": "We know of no measured barrier or rate that is surely this defect's, so these values are unchecked.", "cell": {"atoms": "In24 Ga24 Zn24 O96", "side_Å": 12.84, "film's_density_g/cm³": 5.84}, "site": "cell 5, site 96 (InGa2Zn), an O that was chosen at random, apart from its cell's others", "charges": [{"charge": "+1", "start": {"it_is": "a fluoride ion", "its_anions": [{"atom": "F", "its_metals_(and_how_many_O_each_has)": "Ga at 1.87 Å (3 O), Zn at 2.20 Å (4 O), In at 2.26 Å (5 O)", "Bader_charge_e": -0.8}]}, "search": "18 relaxations at neighbouring places, 15 NEBs and 17 saddles, some of which may be the same", "hops": [{"hop": "F moves to another place", "its_move_Å": 2.05, "its_metals": {"kept": "Zn", "lost": "InGa", "gained": "Ga"}, "from_its_site_at_the_start_and_the_end_Å": [0.7, 2.6], "an_O_ends_within_1_Å_of_where_it_was": true, "saddles_on_the_way": 1, "film's_change": {"furthest_move": "F by 2.05 Å", "move_over_0.5_Å": "1 F, 5 O, 1 Zn and 1 In", "bonds_broken": "2 In–O and 1 Zn–O", "bonds_made": "2 In–O and 1 Ga–O"}, "saddle": {"its_unstable_mode_moves_most": "O", "its_anions": [{"atom": "F", "its_metals_(and_how_many_O_each_has)": "Zn at 2.01 Å (3 O), In at 2.46 Å (5 O)", "Bader_charge_e": -0.81}], "moving_O's_metals": "Ga at 1.83 Å (4 O), Zn at 1.94 Å (3 O), In at 2.05 Å (5 O)", "atoms_within_3.5_Å_of_the_moving_O_xyz": "O 0.00 0.00 0.00; Ga -0.72 1.61 -0.49; Zn 0.46 -1.77 -0.65; In 0.75 0.25 1.89; F 0.48 -2.12 1.33; O -0.46 2.42 1.16; O 0.31 2.12 -1.96; O -1.04 -2.02 -1.82; Ga -2.51 -1.24 1.03; O -2.92 0.50 1.31; O -2.46 1.88 -0.99; O 2.56 1.40 1.81; O 0.99 -0.47 -3.30", "imaginary_wavenumber_cm⁻¹": 109}, "end": {"it_is": "a fluoride ion", "its_anions": [{"atom": "F", "its_metals_(and_how_many_O_each_has)": "Zn at 1.96 Å (3 O), Ga at 2.20 Å (4 O)", "Bader_charge_e": -0.81}]}, "end_over_the_start_eV": {"r²SCAN": 1.19, "HSE06": 1.17, "DD-PBE0": 1.19, "HISS": 1.25, "HSE06, relaxed": 1.17}, "barrier_eV": {"r²SCAN": 1.58, "HSE06": 1.58, "DD-PBE0": 1.6, "HISS": 1.66, "HSE06, relaxed": 1.58}, "barrier's_range_across_methods": {"eV": 0.08, "percent_of_their_mean": 5}, "zero-point_change_eV": -0.01, "rates": {"100 °C": {"prefactor_THz": 44.0, "log10_of_the_rate_per_second": {"r²SCAN": -7.7, "HSE06": -7.7, "DD-PBE0": -8.0, "HISS": -8.7, "HSE06, relaxed": -7.7}, "range_in_decades": 1.1}, "250 °C": {"prefactor_THz": 46.0, "log10_of_the_rate_per_second": {"r²SCAN": -1.6, "HSE06": -1.6, "DD-PBE0": -1.8, "HISS": -2.3, "HSE06, relaxed": -1.5}, "range_in_decades": 0.8}, "400 °C": {"prefactor_THz": 47.0, "log10_of_the_rate_per_second": {"r²SCAN": 1.8, "HSE06": 1.8, "DD-PBE0": 1.7, "HISS": 1.3, "HSE06, relaxed": 1.9}, "range_in_decades": 0.6}}}], "barriers_of_the_other_hops_that_were_found,_in_r²SCAN_at_the_lower_cutoff_eV": [1.95, 2.05, 2.35, 2.6, 2.74, 2.97, 3.12], "notes": ["r²SCAN's search also met a minimum 0.64 eV under the start, with the defect 3.1 Å away and 4 of the atoms moved by over 0.5 Å."]}], "note_on_the_runs": "A run of rough relaxations has up to four, with the time of all and the steps of the longest.", "run_times": ["rough r²SCAN relaxations of a search, in our DFT code, 5 runs (168 atoms): 503 to 1,370 s each on 4 vCPUs (AMD EPYC, Intel Xeon).", "rough r²SCAN bands, with their saddles and descents, in our DFT code, 15 runs (168 atoms): 241 to 9,398 s each on 4 vCPUs (AMD EPYC, Intel Xeon).", "r²SCAN saddle search and single point, in our DFT code (168 atoms): 430 s on 8 vCPUs (Intel Xeon).", "single points in HSE06, DD-PBE0, HISS, with the search for lower states, in our DFT code, 2 runs (168 atoms): 42 to 49 s each on one H100.", "HSE06 saddle search and single point, in our DFT code (168 atoms): 45 s on one H100.", "r²SCAN relaxation and single point, in our DFT code (168 atoms): 190 s on 8 vCPUs (AMD EPYC).", "HSE06 relaxation and single point, in our DFT code (168 atoms): 25 s on one H100.", "the whole cell's rough r²SCAN force constants, by finite differences, in our DFT code, 2 runs (168 atoms): 196 to 217 s each on one H100."]}